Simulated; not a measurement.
{"material": "P4/mmm NbIr(100) on I4/mmm Ba₂SnO₄(001)", "family": "metals on semiconductors and insulators", "design": {"substrate": "Ba2SnO4", "film": "NbIr", "fit": 1}, "method": "One abrupt interface between two stoichiometric slabs in vacuum, at 0 K, with the film strained to the substrate. Indices are on the axes of each space group's standard setting. Each crystal was relaxed beforehand in r²SCAN+rVV10 in VASP. The learned potential PET-MAD ranked its faces and endings, and with D3 chose the arrangement, and but for magnetic metals and some other magnets set the film's thinning and inner displacements and each slab's far face, which DFT holds as they are. r²SCAN+rVV10 in our DFT code (PAW, 480 eV, dipole correction) relaxed up to 6 Å on each side of the interface, and the same atoms of each slab alone, for up to three pairs of endings. The values are those of the pair with the highest work of separation less the cost of its two cuts, which is the potential's less what the bare slabs gain in DFT. Band edges are those of the unstrained bulk crystals in HSE06, plus any spin–orbit shift from r²SCAN in VASP, lined up by the atoms' potentials in each slab's middle, and followed to the interface along any field there.", "check_against_measurements": {"summary": "The barriers were compared with published measurements on 249 pairs, whatever face was measured and with a pair's two barriers related by its measured gap, and were 0.45 eV off for electrons and 0.53 for holes (root mean square), with the largest misses on wide gaps. Their differences between two substrates under one metal beat predicting none, though for electrons only narrowly without the gaps of over 5 eV, but those between two metals on one substrate didn't: they were 0.44 eV off against 0.38, though 70% of those measured at 0.2 eV or more had the right sign. The works were compared with those of 62 pairs, mostly from liquid drops on ceramics or glass and then raised by 28% (the median by which the solid metals' calculated surface energies exceed their liquids' measured surface tensions), and were 0.76 J/m² too high on average, most of all on nitrides, SiC and diamond, and their differences were worse than predicting none (1.04 against 0.54 J/m²). The dipole is unchecked. Where two metals' barriers were calculated to differ by 0.65 eV or more, the measured difference was typically a third of that, so a ranking of metals is the calculation's, and may not hold in real contacts. The 25 electron barriers that were calculated at 0.6 eV or less, with 1.5 eV or more for holes, were 0.5 eV too low on average. About a fifth of the library was added after this comparison: most of its magnets, ordered alloys and semimetals, every crystal of over 24 atoms, and those with Pr, Nd or a noble gas. Eleven electron barriers with those metals, seven of them Cr's, were then 0.77 eV off, or 0.43 without Cr on BN, which was 2.2 eV too low. Three more were stopped unfinished.", "properties": {"electron barrier": {"bar": "missed, with an error in a change of substrate of 0.63 eV, against a bar of 0.40 and 1.31 for predicting no change", "least_change_taken_as_resolved": "0.65 eV"}, "hole barrier": {"bar": "missed, with an error in a change of substrate of 0.80 eV, against a bar of 0.40 and 1.71 for predicting no change", "least_change_taken_as_resolved": "0.8 eV"}}, "failed": {"a barrier's change between two metals on one substrate": "an error of 0.44 eV, against a bar of 0.40 and 0.38 for predicting no change", "work of separation": "an error in a change of 1.04 J/m², against a bar of 0.45 and 0.54 for predicting no change"}}, "known_limit": "Against measurements of liquid metals on crystals with a gap, this method's works of separation did worse than predicting no change. They are those of ideal, clean faces, and can be many times the measured ones, above all on diamond, SiC and nitrides. Our DFT code often warns that a k-mesh, which is shifted off Γ, lacks the crystal's symmetry. For 107 bulk crystals with that warning, the HSE06 gaps were within 0.1 eV of VASP's. Its effect on the slabs is untested.", "warnings": ["Nothing tests how far the two crystals would react in time, or whether this interface could be grown. Other faces, endings or oxygen contents can give very different values."], "caution": "Some of these results are doubtful; see the notes after them.", "substrate": {"formula": "Ba2SnO4", "space_group": "I4/mmm", "lattice_lengths_A": [4.144, 4.144, 13.277], "face": "(001)", "cells_in_the_ending": 1, "outer_planes_before_relaxing": "BaO, SnO₂ at 2.1 Å", "on_the_relaxed_bare_face": "each element's outermost atom lies at a depth of 0.0 Å for O, 0.1 Å for Ba and 2.0 Å for Sn", "hse06_gap_eV": 4.42, "r2scan_rvv10_gap_without_spin_orbit_coupling_eV": 3.47, "spin_orbit_coupling_included": true, "bare_ionisation_energy_eV": 4.86, "bare_electron_affinity_eV": 0.44}, "film": {"formula": "NbIr", "space_group": "P4/mmm", "lattice_lengths_A": [2.853, 2.853, 3.857], "face": "(100)", "cells_in_the_ending": 1, "outer_planes_before_relaxing": "Nb, Ir at 1.4 Å, Nb at 2.9 Å", "on_the_relaxed_bare_face": "each element's outermost atom lies at a depth of 0.0 Å for Nb and 1.1 Å for Ir", "note": "The lattice lengths are the unstrained crystal's, and the bare levels the strained film's.", "bare_work_function_eV": 3.78}, "fit": "6 cells of NbIr(100) on 4 of Ba₂SnO₄(001), with [010] along [1-10], in 68.7 Å² and 144 atoms; the film is strained by +2.7% and +1.3% in the plane and −1.6% along its normal", "values": {"electron_barrier_eV": 0.14, "hole_barrier_eV": 4.28, "work_of_separation_J_per_m2": 1.31, "shortest_distance_across_A": 1.99, "interface_dipole_eV": 3.2}, "standard_errors": {}, "definitions": {"electron_barrier_eV": "The substrate's conduction edge less the Fermi level.", "hole_barrier_eV": "The Fermi level less the substrate's valence edge.", "work_of_separation_J_per_m2": "The energy to part the interface into two relaxed slabs, with the film still strained.", "shortest_distance_across_A": "The shortest distance between an atom of the substrate and one of the film.", "interface_dipole_eV": "How far joining raises the film's levels against the substrate's, from where a common vacuum level puts them."}, "search": ["the learned potential PET-MAD, with D3's dispersion, relaxed 32 placings of 2 pairs of endings, and has a work of separation of 1.84 J/m² for this one", "Ba₂SnO₄ ends, before relaxing and in one cell of its face, in BaO, SnO₂ at 2.1 Å", "NbIr ends, before relaxing and in one cell of its face, in Nb, Ir at 1.4 Å, Nb at 2.9 Å", "NbIr's (100) is (110) on the fcc-like axes that are often used for it"], "other_endings": ["in the same DFT with NbIr ending in Ir, Nb at 1.4 Å, Ir at 2.9 Å, which ranks 0.29 J/m² behind: electron barrier 1.26 eV, hole barrier 3.16 eV, dipole +2.84 eV and work of separation 1.04 J/m², with a bare work function of 4.54 eV for NbIr and Ir–O nearest across (its joined cell's furthest atom, of Ir, moved 0.27 Å)"], "bonding": "shortest distance across 1.99 Å (Nb–O, the film's atom first); contacts within 1.17 times their covalent radii and 0.7 Å of both atoms' shortest: Nb–O 5.8 per nm² at 1.99–2.08 Å, Nb–Ba 2.9 per nm² at 3.01 Å", "structure": {"cell_A": [[4.144, 4.144, 0.0], [-8.288, 8.288, 0.0], [0.0, 0.0, 46.08]], "symbols": "O Ba Sn O O Ba O O Ba Sn O O Ba O O Ba Sn O O Ba O O Ba Sn O O Ba O O Ba Sn O O Ba O O Ba Sn O O Ba O O Ba Sn O O Ba O O Ba Sn O O Ba O O Ba Sn O O Ba O O Ba Sn O O Ba O O Ba Sn O O Ba O O Ba Sn O O Ba O Ir Nb Ir Nb Ir Nb Ir Nb Ir Nb Ir Nb Ir Nb Ir Nb Ir Nb Ir Nb Ir Nb Ir Nb Ir Nb Ir Nb Ir Nb Ir Nb Ir Nb Ir Nb Ir Nb Ir Nb Ir Nb Ir Nb Ir Nb Ir Nb Ir Nb Ir Nb Ir Nb Ir Nb Ir Nb Ir Nb", "substrate_atoms": 84, "positions_from_the_learned_potential_A": [[-0.0, 8.29, 6.94], [-2.07, 6.22, 7.04], [-0.0, 8.29, 8.98], [-2.07, 4.14, 8.98], [-4.15, 6.22, 8.98], [-2.08, 6.22, 10.92], [-4.14, 4.15, 11.05], [-2.07, 6.22, 13.54], [-4.14, 4.14, 13.67], [-2.07, 6.22, 15.62], [-4.14, 6.22, 15.62], [-2.07, 4.14, 15.62], [-0.0, 8.29, 17.56], [-2.07, 6.22, 17.69], [0.01, 8.27, 20.24], [-2.06, 6.2, 20.25], [0.01, 8.27, 22.26], [-2.07, 4.15, 22.39], [-4.14, 6.21, 22.36], [-2.11, 6.25, 24.17], [0.01, 8.25, 24.53], [-4.15, 8.29, 6.94], [-6.22, 6.22, 7.04], [-4.15, 8.29, 8.98], [-2.07, 8.29, 8.98], [-4.15, 10.36, 8.98], [-2.08, 10.36, 10.92], [-4.14, 8.29, 11.05], [-6.22, 6.22, 13.54], [-4.14, 8.29, 13.67], [-6.22, 6.22, 15.62], [-4.14, 10.36, 15.62], [-2.07, 8.29, 15.62], [-4.14, 8.29, 17.56], [-6.22, 6.22, 17.69], [-4.15, 8.29, 20.24], [-2.08, 10.37, 20.25], [-4.15, 8.29, 22.25], [-2.07, 8.28, 22.36], [-4.13, 10.35, 22.38], [-2.04, 10.32, 24.15], [-4.18, 8.29, 24.53], [4.14, 4.15, 6.94], [-6.22, 10.36, 7.04], [4.14, 4.14, 8.98], [-6.22, 8.29, 8.98], [-0.0, 2.07, 8.98], [2.07, 2.07, 10.92], [-0.0, 0.0, 11.05], [2.07, 2.07, 13.54], [0.0, 0.0, 13.67], [2.07, 2.07, 15.62], [0.0, 2.07, 15.62], [-6.22, 8.29, 15.62], [4.14, 4.14, 17.56], [2.07, 2.07, 17.69], [-4.12, 12.4, 20.24], [2.07, 2.08, 20.26], [-0.01, 0.01, 22.27], [-6.21, 8.27, 22.38], [0.01, 2.07, 22.3], [-6.15, 10.3, 24.21], [-0.09, 0.1, 24.47], [-0.0, 4.15, 6.94], [-2.07, 2.07, 7.04], [-0.0, 4.14, 8.98], [2.07, 4.14, 8.98], [-0.0, 6.22, 8.98], [2.07, 6.22, 10.92], [-0.0, 4.15, 11.05], [-2.07, 2.07, 13.54], [0.0, 4.14, 13.67], [-2.07, 2.07, 15.62], [0.0, 6.22, 15.62], [2.07, 4.14, 15.62], [-0.0, 4.14, 17.56], [-2.07, 2.07, 17.69], [-0.02, 4.17, 20.24], [2.08, 6.21, 20.26], [0.02, 4.12, 22.28], [2.08, 4.14, 22.3], [-0.01, 6.21, 22.39], [-2.12, 2.13, 24.21], [0.12, 4.03, 24.47], [-4.08, 6.25, 39.14], [-6.51, 6.6, 38.02], [-4.08, 6.25, 36.46], [-6.5, 6.6, 35.07], [-4.08, 6.26, 33.66], [-6.5, 6.6, 32.25], [-4.08, 6.26, 30.84], [-6.54, 6.66, 29.59], [-4.12, 6.24, 27.99], [-2.48, 10.69, 27.12], [-1.32, 3.49, 39.14], [-3.74, 3.84, 38.02], [-1.32, 3.49, 36.46], [-3.74, 3.84, 35.07], [-1.32, 3.49, 33.66], [-3.74, 3.84, 32.25], [-1.32, 3.44, 30.82], [-3.73, 3.84, 29.46], [-1.39, 3.29, 27.86], [0.19, 8.07, 26.54], [-6.85, 9.02, 39.14], [-0.98, 1.07, 38.02], [-6.85, 9.02, 36.46], [-0.98, 1.08, 35.07], [-6.85, 9.02, 33.66], [-0.98, 1.08, 32.25], [-6.85, 9.07, 30.81], [-0.95, 1.01, 29.43], [-6.8, 9.13, 27.83], [-0.55, 0.59, 26.41], [-2.01, 8.33, 39.14], [-4.43, 8.67, 38.02], [-2.01, 8.33, 36.46], [-4.43, 8.67, 35.07], [-2.01, 8.33, 33.66], [-4.43, 8.67, 32.25], [-2.01, 8.33, 30.84], [-4.42, 8.69, 29.46], [-2.02, 8.28, 27.99], [-4.35, 8.45, 26.54], [0.75, 5.56, 39.14], [-1.67, 5.91, 38.02], [0.75, 5.56, 36.46], [-1.67, 5.91, 35.07], [0.75, 5.56, 33.66], [-1.67, 5.91, 32.25], [0.8, 5.56, 30.81], [-1.61, 5.86, 29.6], [0.87, 5.6, 27.84], [-1.69, 5.78, 27.12], [-4.78, 11.09, 39.14], [1.09, 3.15, 38.02], [-4.77, 11.09, 36.46], [1.09, 3.15, 35.07], [-4.77, 11.09, 33.66], [1.1, 3.15, 32.25], [-4.83, 11.09, 30.82], [1.03, 3.17, 29.43], [-4.96, 11.02, 27.86], [0.61, 3.57, 26.41]], "relaxed_positions_A": [[-0.0, 8.29, 6.94], [-2.07, 6.22, 7.04], [-0.0, 8.29, 8.98], [-2.07, 4.14, 8.98], [-4.15, 6.22, 8.98], [-2.08, 6.22, 10.92], [-4.14, 4.15, 11.05], [-2.07, 6.22, 13.54], [-4.14, 4.14, 13.67], [-2.07, 6.22, 15.62], [-4.14, 6.22, 15.62], [-2.07, 4.14, 15.62], [0.0, 8.29, 17.56], [-2.07, 6.22, 17.69], [0.04, 8.26, 20.16], [-2.04, 6.19, 20.31], [0.02, 8.28, 22.23], [-2.04, 4.16, 22.36], [-4.13, 6.22, 22.31], [-2.12, 6.28, 24.2], [0.05, 8.27, 24.6], [-4.15, 8.29, 6.94], [-6.22, 6.22, 7.04], [-4.15, 8.29, 8.98], [-2.07, 8.29, 8.98], [-4.15, 10.36, 8.98], [-2.08, 10.36, 10.92], [-4.14, 8.29, 11.05], [-6.22, 6.22, 13.54], [-4.14, 8.29, 13.67], [-6.22, 6.22, 15.62], [-4.14, 10.36, 15.62], [-2.07, 8.29, 15.62], [-4.14, 8.29, 17.56], [-6.22, 6.22, 17.69], [-4.17, 8.32, 20.16], [-2.09, 10.39, 20.31], [-4.15, 8.3, 22.22], [-2.06, 8.29, 22.3], [-4.12, 10.38, 22.36], [-2.01, 10.31, 24.2], [-4.15, 8.33, 24.6], [4.14, 4.15, 6.94], [-6.22, 10.36, 7.04], [4.14, 4.14, 8.98], [-6.22, 8.29, 8.98], [-0.0, 2.07, 8.98], [2.07, 2.07, 10.92], [-0.0, 0.0, 11.05], [2.07, 2.07, 13.54], [0.0, 0.0, 13.67], [2.07, 2.07, 15.62], [0.0, 2.07, 15.62], [-6.22, 8.29, 15.62], [4.14, 4.14, 17.56], [2.07, 2.07, 17.69], [-4.12, 12.41, 20.2], [2.06, 2.09, 20.31], [-0.02, 0.03, 22.3], [-6.23, 8.28, 22.36], [0.01, 2.07, 22.25], [-6.13, 10.28, 24.26], [-0.17, 0.18, 24.49], [-0.0, 4.15, 6.94], [-2.07, 2.07, 7.04], [-0.0, 4.14, 8.98], [2.07, 4.14, 8.98], [-0.0, 6.22, 8.98], [2.07, 6.22, 10.92], [-0.0, 4.15, 11.05], [-2.07, 2.07, 13.54], [0.0, 4.14, 13.67], [-2.07, 2.07, 15.62], [0.0, 6.22, 15.62], [2.07, 4.14, 15.62], [0.0, 4.14, 17.56], [-2.07, 2.07, 17.69], [-0.01, 4.17, 20.21], [2.09, 6.2, 20.32], [0.03, 4.12, 22.3], [2.08, 4.14, 22.26], [-0.0, 6.2, 22.36], [-2.14, 2.15, 24.26], [0.19, 3.97, 24.49], [-4.13, 6.21, 39.17], [-6.56, 6.56, 38.05], [-4.13, 6.21, 36.5], [-6.55, 6.56, 35.1], [-4.13, 6.21, 33.69], [-6.55, 6.56, 32.29], [-4.14, 6.21, 30.9], [-6.57, 6.56, 29.6], [-4.13, 6.21, 28.04], [-2.46, 10.81, 27.13], [-1.37, 3.45, 39.17], [-3.79, 3.79, 38.05], [-1.37, 3.45, 36.5], [-3.79, 3.79, 35.1], [-1.37, 3.45, 33.69], [-3.79, 3.79, 32.29], [-1.37, 3.41, 30.85], [-3.8, 3.8, 29.51], [-1.41, 3.28, 27.91], [0.21, 8.11, 26.58], [-6.9, 8.97, 39.17], [-1.03, 1.03, 38.05], [-6.9, 8.97, 36.5], [-1.03, 1.03, 35.1], [-6.9, 8.97, 33.69], [-1.03, 1.03, 32.29], [-6.9, 9.01, 30.85], [-0.96, 0.97, 29.51], [-6.86, 9.16, 27.91], [-0.61, 0.61, 26.48], [-2.06, 8.28, 39.17], [-4.48, 8.63, 38.05], [-2.06, 8.28, 36.5], [-4.48, 8.63, 35.1], [-2.06, 8.28, 33.69], [-4.48, 8.63, 32.29], [-2.06, 8.28, 30.9], [-4.48, 8.61, 29.51], [-2.06, 8.29, 28.04], [-4.3, 8.49, 26.59], [0.7, 5.52, 39.17], [-1.72, 5.86, 38.05], [0.7, 5.52, 36.5], [-1.72, 5.86, 35.1], [0.7, 5.52, 33.69], [-1.72, 5.87, 32.29], [0.74, 5.52, 30.85], [-1.71, 5.85, 29.6], [0.88, 5.56, 27.91], [-1.62, 5.81, 27.13], [-4.82, 11.04, 39.17], [1.04, 3.1, 38.05], [-4.82, 11.04, 36.5], [1.04, 3.1, 35.1], [-4.82, 11.05, 33.69], [1.05, 3.1, 32.29], [-4.86, 11.05, 30.85], [0.99, 3.17, 29.5], [-4.99, 11.01, 27.91], [0.63, 3.52, 26.48]], "largest_force_eV_per_A": 0.12}, "notes_on_the_results": {"warnings": ["The slab of Ba₂SnO₄ carries a field, by which its levels are put 0.26 eV lower at the interface than in its middle. The values are less sure for that.", "Relaxation hadn't settled in the joined cell (0.12 eV/Å)."]}, "run_times": ["structure search with the learned potential PET-MAD and D3 (144 atoms): 225 s on 16 vCPUs (AMD EPYC).", "r²SCAN+rVV10 potentials and edges of a bulk crystal in our DFT code (7 atoms): 5 s on 16 vCPUs (AMD EPYC).", "HSE06 band edges of a bulk crystal in our DFT code (7 atoms): 8 s on 16 vCPUs (Intel Xeon).", "r²SCAN+rVV10 relaxation of a slab in our DFT code, 3 runs (144 atoms): 7,413 to 10,738 s each on 16 vCPUs (Intel Xeon).", "r²SCAN+rVV10 single point of a slab in our DFT code (144 atoms): 1,883 s on 60 vCPUs (Intel Xeon).", "r²SCAN+rVV10 relaxation of a slab in our DFT code, 4 runs (60 to 144 atoms): 53 to 1,105 s each on 16 vCPUs (AMD EPYC, Intel Xeon).", "r²SCAN+rVV10 single point of a slab in our DFT code, 3 runs (60 to 84 atoms): 81 to 161 s each on 16 vCPUs (AMD EPYC, Intel Xeon).", "r²SCAN+rVV10 relaxation of a slab in our DFT code (144 atoms): 3,715 s on 16 vCPUs (Intel Xeon).", "r²SCAN+rVV10 single point of a slab in our DFT code (144 atoms): 382 s on 60 vCPUs (Intel Xeon)."]}